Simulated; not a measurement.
{"reaction": "Pt(CH3)2(cod) + SiH4 → PtH(SiH3)(CH3)2(cod)", "what": "Oxidative addition in the gas: the metal inserts into the Si–H bond of SiH4.", "abbreviations": {"cod": "1,5-cyclooctadiene, C8H12"}, "about": "One reaction of two uncharged molecules in the gas. The first is a precursor for atomic layer or chemical vapour deposition, a fragment of one or the product of its earlier exchanges, and the other a co-reactant, etchant, by-product or radical that it may meet. Such reactions run where doses overlap, and are only analogues of those on a surface. The reaction was listed by rule, so the same pair may react faster in another way, and its molecules may never have been made. Each is taken as a monomer, though some, such as BH3 and many of Al's, dimerise. Formulas show which atoms are joined, and no multiple bonds.", "method": {"program": "PySCF 2.15.1, in Gaussian basis sets with density fitting. Elements beyond Kr have scalar-relativistic core potentials, and lighter ones no relativity.", "search": "The learned potential OrbMol-v2 searched each molecule's shapes, conformers and spins. It sought the path from random guesses with the bonds half made, and by drawing the free molecules together, and followed each saddle down on both sides. Isomers of one complex are taken to interconvert freely.", "structures": "The lowest few forms of each molecule and the lowest path's saddles were relaxed in ωB97X-D3(BJ), in def2-TZVP with def2-SVP on C and H. So were that path's intermediates, and the reactants' complex and the deepest one where the potential binds them by over 34 kJ/mol, in one whole spin. That functional also gave the harmonic vibrations (by finite differences), the dipoles, the Mayer bond orders and the Hirshfeld charges, whose free atoms are spherical, spin-restricted Hartree–Fock ones.", "energies": "Single points on those structures in def2-TZVPD, with no counterpoise correction. ωB97M-V is the main method, and each molecule has the spin that is lowest in it. Open shells are unrestricted, and so is a singlet saddle, pair's complex or molecule with a partly filled d shell, where ωB97X-D3(BJ) finds that lower. Those states were tested for stability only in that functional, from which the others start. The d⁰ molecules of Cr, Ru and Os were tested too, unless a doubt says otherwise, but are taken as open shells only where all four functionals prefer that by 8 kJ/mol or more, since exact exchange favours it. Other singlet molecules are restricted and untested. r²SCAN has no exact exchange, and usually puts barriers too low. Spin–orbit coupling is left out, but for the levels of free O, OH and halogen atoms, which are from separate first-order PBE0 runs in our DFT code.", "thermal_terms": "Ideal gases at 1 bar, of rigid rotors with unscaled harmonic vibrations, each in one conformer. The entropy of modes under about 100 cm⁻¹ is damped by Grimme's formula. All the methods share these terms.", "rates": "Transition-state theory from the free reactants over each saddle, with Eckart's tunnelling. That is in series with their meeting, as hard spheres 5 Å across, and with the products' parting, by detailed balance with such a meeting (or for a single product, with its falling apart at kT/h). They're forward rates, in the limit of high pressure, with any complex in a steady state. An error of 10 kJ/mol changes one eightfold at 300 °C. The shared entropies' error can be tenfold too, and isn't in the spread."}, "known_errors": ["Against measurements on small molecules, ωB97M-V missed three of our five marks. Its reaction enthalpies are off by 7 kJ/mol on average (8%) in 27 cases with no transition metal, which passed, and by 20 (24%) in 14 with one, which missed. Its 16 rates of abstraction are off threefold on average, which passed. Its 12 other rates are off twentyfold, and their changes between like cases by 106%, which missed. The worst are its only two of transition metals: Ti(NMe2)4 with NH3 is ten million times too slow, for no known reason, and Fe(CO)4 with H2, which changes spin, 20,000 times too fast. Its 20 activation energies are off by 7 kJ/mol (42%), which missed. In that order CCSD(T), which lacks that Ti case, is off by 6%, 16%, elevenfold, eightfold and 21%. Four more cases have no calculated rate. Nearly all the rates are of silanes and germanes, and none is of Mo, W, Ru, Rh or Ir, nor of an exchange between centres, a silylation, an addition to an oxo or a transfer of O.", "In 47 random cases with a rate, most of them small, a separate search from other random starts gave one over ten times higher in 1 (2%), by 300,000 times, and over ten times lower in 2.", "DFT refines only the potential's lowest saddle for a stage, unless that fails. "], "molecules": {"Pt(CH3)2(cod)": {"spin": "singlet", "charges_e": ["Pt +0.36"], "dipole_D": 3.82, "symmetry_number": 2}, "SiH4": {"spin": "singlet", "reacting_bonds": ["Si–H 1.48 Å, order 0.96"], "charges_e": ["Si +0.29"], "dipole_D": 0.0, "symmetry_number": 12}, "PtH(SiH3)(CH3)2(cod)": {"spin": "singlet", "reacting_bonds": ["Pt–Si 2.29 Å, order 0.93", "Pt–H 1.62 Å, order 0.74"], "charges_e": ["Pt +0.38"], "dipole_D": 4.54, "symmetry_number": 1}}, "the_parted_bond_in_the_product": "Si–H 2.59 Å, order 0.07", "reaction_enthalpy_at_298_K_kJ_mol": {"ωB97M-V": 4.3, "PW6B95-D3(BJ)": 16.6, "PBE0-D3(BJ)": 8.2, "r²SCAN-D4": 8.9, "range": "12.3 kJ/mol, 129% of their mean size", "signs": "agree"}, "of_which_zero_point_kJ_mol": 12.8, "reaction_entropy_at_298_K_J_mol_K": -148.1, "ωB97M-V_reaction_free_energy_at_1_bar_kJ_mol": {"100 °C": 59.9, "200 °C": 75.0, "300 °C": 89.9, "400 °C": 104.7}, "paths": [{"whole_spin": "singlet", "tries": 144, "path": "The lowest found. A lower one may exist.", "stages": [{"saddle_between": "the reactants' complex and the product, by descents on the potential, whose saddle is like this one", "imaginary_mode_cm-1": "120i", "enthalpy_over_the_free_reactants_at_298_K_kJ_mol": {"ωB97M-V": 57.8, "PW6B95-D3(BJ)": 60.2, "PBE0-D3(BJ)": 51.4, "r²SCAN-D4": 57.0, "range": "8.8 kJ/mol, 16% of their mean size", "signs": "agree"}, "of_which_zero_point_kJ_mol": 10.2, "entropy_at_298_K_J_mol_K": -160.3, "parting": ["Si–H 1.56 Å, order 0.72"], "forming": ["Pt–Si 2.68 Å, order 0.33", "Pt–H 1.84 Å, order 0.24"], "charge_on_the_first_reactants_atoms_e": 0.05, "structure_Å": "Pt 0.00 0.00 0.00; C 0.74 -0.75 -1.87; H 1.83 -0.92 -1.84; H 0.54 -0.06 -2.70; H 0.26 -1.71 -2.11; C -1.32 1.01 -1.23; H -1.85 0.30 -1.89; H -2.07 1.55 -0.63; H -0.80 1.74 -1.87; C -1.67 -0.85 0.98; H -2.54 -0.73 0.34; C -1.26 0.31 1.73; H -1.88 1.20 1.60; C -0.53 0.24 3.05; H -1.22 -0.06 3.86; H -0.19 1.25 3.30; C 0.69 -0.71 3.03; H 0.41 -1.70 3.42; H 1.45 -0.33 3.72; C 1.33 -0.88 1.66; H 2.30 -0.41 1.52; C 1.00 -1.89 0.77; H 1.75 -2.15 0.01; C -0.13 -2.88 0.93; H 0.21 -3.72 1.56; H -0.32 -3.31 -0.07; C -1.43 -2.27 1.48; H -1.43 -2.28 2.58; H -2.27 -2.91 1.17; Si 1.02 2.40 0.65; H -0.31 3.03 0.72; H 1.93 3.39 0.01; H 1.32 1.23 -0.35; H 1.58 2.14 2.00"}]}], "rates": {"°C": [100, 200, 300, 400], "log10_rate_constant_cm3_per_molecule_and_s": {"ωB97M-V": [-22.9, -21.0, -19.7, -18.8], "PW6B95-D3(BJ)": [-23.2, -21.3, -19.9, -19.0], "PBE0-D3(BJ)": [-22.0, -20.3, -19.1, -18.3], "r²SCAN-D4": [-22.8, -20.9, -19.7, -18.7], "range": [1.2, 1.0, 0.8, 0.7]}, "ωB97M-V_log10_chance_per_collision": [-13.5, -11.6, -10.4, -9.5], "ωB97M-V_limited_at_300_°C_by": "a saddle", "ωB97M-V_tunnelling_factor_at_the_highest_saddle": [1.0, 1.0, 1.0, 1.0]}, "doubts": ["A single product has to lose its energy in collisions, so at a reactor's low pressure the rate can be far lower, or the product may fall apart in another way.", "Some of these results are doubtful; see the notes after them."], "notes_on_the_results": {"doubts": ["In ωB97X-D3(BJ) PtH(SiH3)(CH3)2(cod) has a singlet form at least 30 kJ/mol lower, in which a new C–H bond has formed and a ligand has left the Pt, so it may not last."]}, "run_times": ["search over shapes, conformers and spins, with the learned potential OrbMol-v2, 2 runs (29 to 34 atoms): 146 to 180 s each on 16 vCPUs (AMD EPYC, Intel Xeon).", "ωB97X-D3(BJ) relaxations and vibrations, and single points in four functionals, in PySCF (29 atoms): 2,460 s on 8 vCPUs (AMD EPYC).", "search over shapes, conformers and spins, with the learned potential OrbMol-v2 (5 atoms): 13 s on 4 vCPUs (Intel Xeon).", "ωB97X-D3(BJ) relaxations and vibrations, and single points in four functionals, in PySCF (5 atoms): 24 s on 4 vCPUs (AMD EPYC).", "ωB97X-D3(BJ) relaxations and vibrations, and single points in four functionals, in PySCF, 2 runs (34 atoms): 5,465 to 9,250 s each on 16 vCPUs (Intel Xeon).", "search for a reaction's path, with the learned potential OrbMol-v2, 2 runs (34 atoms): 1,767 to 2,711 s each on 16 vCPUs (AMD EPYC).", "ωB97X-D3(BJ) saddle search and vibrations, and single points in four functionals, in PySCF (34 atoms): 4,004 s on 16 vCPUs (AMD EPYC)."]}